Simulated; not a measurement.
{"formula": "FeRu4Ga3", "space_group": "I4/mmm", "property": "magnetocrystalline anisotropy and orbital moments", "method": {"name": "r²SCAN with spin–orbit coupling, in the projected form, by second variation, summed by tetrahedra", "program": "dft", "known_error": "On 20 ferromagnetic metals in our tests, given their measured structures and orders, it had the measured easy direction for 16 and the anisotropy constant within a factor of two for 10, but another order can reverse its sign. r²SCAN has no unique form for spins that can tilt. On 60 random magnets with small cells, in the DFT code but with smearing, older PAW data and coarser k-meshes, the spin–orbit part in its multicollinear form, which we trust less, differed from the projected form's by a median of 21%, and had the other sign for 6. In the projected form, second variation came within 10% of self-consistent runs for 56 of the 58 of those that had both."}, "notes": ["In the calculated order, spins are opposed in half of the Fe–Fe pairs at 4.22 Å and in all at 5.96 Å. The real crystal's pattern can be another.", "The anisotropy is for 0 K, and includes the dipolar energy. We haven't tested the orbital moments against measurements.", "The remaining notes are on the crystal's structure and ground state.", "r²SCAN can give a metal moments that are too large, or that the real one lacks, and can choose the wrong order."], "caution": "Some of these results are doubtful; see the notes after them.", "values": {"anisotropy_constant_MJ_per_m3": 0.029, "anisotropy_energy_meV_per_magnetic_atom": 0.019, "easy_axis": "[0 1 −0.32]", "hard_axis": "a", "direction_is_clear_of_the_k_point_error": false, "orbital_moments_μB": {"spins along [0 1 −0.32]": {"Fe": 0.056, "Ru": -0.007}, "spins along [0 1 0.38]": {"Fe": 0.057, "Ru": -0.008}}}, "structure": {"cell": {"a": 4.218, "c": 11.968}, "sites": [["Fe", "2a", 0, 0, 0], ["Ru", "8g", 0, 0.5, 0.1239], ["Ga", "2b", 0, 0, 0.5], ["Ga", "4e", 0, 0, 0.2494]], "relaxed_in": "r²SCAN", "starting_structure": "a guess, made by putting other elements into another crystal's structure, and relaxing or resizing it with learned potentials"}, "ground_state": {"method": "r²SCAN", "program": "dft", "energy_above_hull_meV_per_atom": 0, "magnetic_order": "antiferromagnetic"}, "notes_on_the_results": {"notes": ["Spin–orbit coupling is added to the collinear state by second variation. In r²SCAN the spin moments within atomic spheres are Fe ±2.98; Ru ±0.15 and 0.00 μB.", "The easiest direction comes out as [0 1 −0.32]. Spins along [0 1 0.38] cost 0.0191 meV per magnetic atom more, and along a, the hardest, 0.3267. The barrier between the first two is K = 0.029 MJ/m³, to within about 0.040 from the k-points and how they are summed. K is too near its error, so which direction is easier isn't settled. The order has less symmetry than the crystal, and this is for the domain whose spins are reversed by the shortest step along b and kept by that along a.", "In meV per magnetic atom, the energy along [0 1 0.38] less that along [0 1 −0.32] is made of +0.0066 from spin–orbit coupling in second variation with smearing, +0.0234 from removing the smearing and −0.0109 from the dipolar fields between the atoms (without a sample's shape). Half the change in each element's spin–orbit energy is Fe −0.0435, Ru +0.0433, Ga +0.0061. That splits what two elements cause together equally between them, and would add up to the first part if second order were exact. The shares leave out what removing the smearing adds, so they are at best a rough guide to which element causes the anisotropy.", "Orbital moments are means over a site's atoms, projected on orthogonalised (Löwdin) atomic orbitals, in second variation, and positive where parallel to the atom's spin.", "The elements' parts nearly cancel, so second variation may be far off a self-consistent result.", "The dipolar part is summed over the spin density of the run without spin–orbit coupling. It leaves out each atom's field on itself, taking an atom to be all the points that lie nearest to it.", "In its projected form, r²SCAN sees the spin density only along the direction that is being tested, so a tilt of the spins away from that direction has no exchange field.", "The finest k-mesh has 1,800 points. The directions' energies are summed on it by tetrahedra, which have no smearing but converge more slowly with the k-mesh. The density, the spin and orbital moments and the elements' shares have a Gaussian smearing of 0.1 eV. The PAW data and the cutoff, of 561 eV, are the defaults of the DFT code."]}, "run_times": {"this_property": ["r²SCAN single point (16 atoms, 225 k-points, spin-polarised): 31 s on 8 vCPUs (Intel Xeon).", "NumPy and SciPy, dipolar sum over the spin density: 5 s on 8 vCPUs (Intel Xeon).", "r²SCAN single point with force-theorem magnetic anisotropy, continued from the converged state (16 atoms, 225 k-points, 1,800-point k-mesh for the non-self-consistent bands, spin-polarised): 10 min on 8 vCPUs (Intel Xeon).", "Together these used 87 vCPU-minutes."]}}